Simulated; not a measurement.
{"material": "I4₁md TaAs(103) on F-43m AlAs(110)", "family": "metals on semiconductors and insulators", "design": {"substrate": "AlAs", "film": "TaAs", "fit": 1}, "method": "One abrupt interface between two stoichiometric slabs in vacuum, at 0 K, with the film strained to the substrate. Indices are on the axes of each space group's standard setting. Each crystal was relaxed beforehand in r²SCAN+rVV10 in VASP. The learned potential PET-MAD ranked its faces and endings, and with D3 chose the arrangement, and but for magnetic metals and some other magnets set the film's thinning and inner displacements and each slab's far face, which DFT holds as they are. r²SCAN+rVV10 in our DFT code (PAW, 480 eV, dipole correction) relaxed up to 6 Å on each side of the interface, and the same atoms of each slab alone, for up to three pairs of endings. The values are those of the pair with the highest work of separation less the cost of its two cuts, which is the potential's less what the bare slabs gain in DFT. Band edges are those of the unstrained bulk crystals in HSE06, plus any spin–orbit shift from r²SCAN in VASP, lined up by the atoms' potentials in each slab's middle, and followed to the interface along any field there.", "check_against_measurements": {"summary": "The barriers were compared with published measurements on 249 pairs, whatever face was measured and with a pair's two barriers related by its measured gap, and were 0.45 eV off for electrons and 0.53 for holes (root mean square), with the largest misses on wide gaps. Their differences between two substrates under one metal beat predicting none, though for electrons only narrowly without the gaps of over 5 eV, but those between two metals on one substrate didn't: they were 0.44 eV off against 0.38, though 70% of those measured at 0.2 eV or more had the right sign. The works were compared with those of 62 pairs, mostly from liquid drops on ceramics or glass and then raised by 28% (the median by which the solid metals' calculated surface energies exceed their liquids' measured surface tensions), and were 0.76 J/m² too high on average, most of all on nitrides, SiC and diamond, and their differences were worse than predicting none (1.04 against 0.54 J/m²). The dipole is unchecked. Where two metals' barriers were calculated to differ by 0.65 eV or more, the measured difference was typically a third of that, so a ranking of metals is the calculation's, and may not hold in real contacts. The 25 electron barriers that were calculated at 0.6 eV or less, with 1.5 eV or more for holes, were 0.5 eV too low on average. About a fifth of the library was added after this comparison: most of its magnets, ordered alloys and semimetals, every crystal of over 24 atoms, and those with Pr, Nd or a noble gas. Eleven electron barriers with those metals, seven of them Cr's, were then 0.77 eV off, or 0.43 without Cr on BN, which was 2.2 eV too low. Three more were stopped unfinished.", "properties": {"electron barrier": {"bar": "missed, with an error in a change of substrate of 0.63 eV, against a bar of 0.40 and 1.31 for predicting no change", "least_change_taken_as_resolved": "0.65 eV"}, "hole barrier": {"bar": "missed, with an error in a change of substrate of 0.80 eV, against a bar of 0.40 and 1.71 for predicting no change", "least_change_taken_as_resolved": "0.8 eV"}}, "failed": {"a barrier's change between two metals on one substrate": "an error of 0.44 eV, against a bar of 0.40 and 0.38 for predicting no change", "work of separation": "an error in a change of 1.04 J/m², against a bar of 0.45 and 0.54 for predicting no change"}}, "known_limit": "Against measurements of liquid metals on crystals with a gap, this method's works of separation did worse than predicting no change. They are those of ideal, clean faces, and can be many times the measured ones, above all on diamond, SiC and nitrides. Our DFT code often warns that a k-mesh, which is shifted off Γ, lacks the crystal's symmetry. For 107 bulk crystals with that warning, the HSE06 gaps were within 0.1 eV of VASP's. Its effect on the slabs is untested.", "warnings": ["Nothing tests how far the two crystals would react in time, or whether this interface could be grown. Other faces, endings or oxygen contents can give very different values."], "caution": "Some of these results are doubtful; see the notes after them.", "substrate": {"formula": "AlAs", "space_group": "F-43m", "lattice_lengths_A": [5.667, 5.667, 5.667], "face": "(110)", "cells_in_the_ending": 1, "outer_planes_before_relaxing": "AlAs, AlAs at 2.0 Å", "on_the_relaxed_bare_face": "each element's outermost atom lies at a depth of 0.0 Å for As and 0.7 Å for Al", "hse06_gap_eV": 1.98, "r2scan_rvv10_gap_without_spin_orbit_coupling_eV": 1.76, "spin_orbit_coupling_included": true, "bare_ionisation_energy_eV": 5.74, "bare_electron_affinity_eV": 3.76}, "film": {"formula": "TaAs", "space_group": "I4_1md", "lattice_lengths_A": [3.437, 3.437, 11.67], "face": "(103)", "cells_in_the_ending": 1, "outer_planes_before_relaxing": "As, TaAs at 0.6 Å, Ta at 1.3 Å, As at 2.6 Å", "on_the_relaxed_bare_face": "each element's outermost atom lies at a depth of 0.0 Å for As and 0.9 Å for Ta", "note": "The lattice lengths are the unstrained crystal's, and the bare levels the strained film's.", "bare_work_function_eV": 4.88}, "fit": "5 cells of TaAs(103) on 6 of AlAs(110), with [3-1-1] along [1-10], in 136.3 Å² and 208 atoms; the film is strained by +1.8% and +0.0% in the plane and −0.5% along its normal", "values": {"electron_barrier_eV": 0.87, "hole_barrier_eV": 1.11, "work_of_separation_J_per_m2": 0.88, "shortest_distance_across_A": 2.42, "interface_dipole_eV": 0.26}, "standard_errors": {}, "definitions": {"electron_barrier_eV": "The substrate's conduction edge less the Fermi level.", "hole_barrier_eV": "The Fermi level less the substrate's valence edge.", "work_of_separation_J_per_m2": "The energy to part the interface into two relaxed slabs, with the film still strained.", "shortest_distance_across_A": "The shortest distance between an atom of the substrate and one of the film.", "interface_dipole_eV": "How far joining raises the film's levels against the substrate's, from where a common vacuum level puts them."}, "search": ["the learned potential PET-MAD, with D3's dispersion, relaxed 32 placings, and has a work of separation of 0.99 J/m² for this one", "AlAs ends, before relaxing and in one cell of its face, in AlAs, AlAs at 2.0 Å", "TaAs ends, before relaxing and in one cell of its face, in As, TaAs at 0.6 Å, Ta at 1.3 Å, As at 2.6 Å"], "other_endings": [], "bonding": "shortest distance across 2.42 Å (As–As, the film's atom first); contacts within 1.17 times their covalent radii and 0.7 Å of both atoms' shortest: As–As 1.5 per nm² at 2.42–2.74 Å, As–Al 4.4 per nm² at 2.45–2.77 Å, Ta–As 4.4 per nm² at 2.70–3.32 Å, Ta–Al 2.9 per nm² at 2.82–3.24 Å", "structure": {"cell_A": [[-8.015, 0.0, 0.0], [-4.007, -17.002, 0.0], [0.0, 0.0, 43.2]], "symbols": "Al As Al As Al As Al As Al As Al As Al As Al As Al As Al As Al As Al As Al As Al As Al As Al As Al As Al As Al As Al As Al As Al As Al As Al As Al As Al As Al As Al As Al As Al As Al As Al As Al As Al As Al As Al As Al As Al As Al As Al As Al As Al As Al As Al As Al As Al As Al As Al As Al As Al As Al As Al As Al As Al As Ta Ta As As Ta Ta As As Ta Ta As As Ta Ta As As Ta Ta As As Ta Ta As As Ta Ta As As Ta Ta As As Ta Ta As As Ta Ta As As Ta Ta As As Ta Ta As As Ta Ta As As Ta Ta As As Ta Ta As As Ta Ta As As Ta Ta As As Ta Ta As As Ta Ta As As Ta Ta As As Ta Ta As As Ta Ta As As Ta Ta As As Ta Ta As As Ta Ta As As", "substrate_atoms": 108, "positions_from_the_learned_potential_A": [[-8.02, -11.76, 7.62], [-6.01, -7.25, 6.94], [-6.01, -8.49, 9.06], [-8.02, -9.91, 9.17], [-8.01, -11.35, 11.18], [-6.01, -7.11, 11.14], [-6.01, -8.5, 13.16], [-8.01, -9.92, 13.16], [-8.01, -11.33, 15.16], [-6.01, -7.08, 15.16], [-6.01, -8.5, 17.17], [-8.01, -9.92, 17.17], [-8.03, -11.36, 19.1], [-6.01, -7.07, 19.15], [-5.91, -8.55, 21.08], [-8.0, -9.76, 20.92], [-7.62, -11.13, 22.81], [-5.83, -7.36, 23.17], [-8.02, -6.1, 7.62], [-6.01, -1.59, 6.94], [-6.01, -2.82, 9.06], [-8.02, -4.24, 9.17], [-8.01, -5.68, 11.18], [-6.01, -1.44, 11.14], [-6.01, -2.83, 13.16], [-8.01, -4.25, 13.16], [-8.01, -5.67, 15.16], [-6.01, -1.42, 15.16], [-6.01, -2.83, 17.17], [-8.01, -4.25, 17.17], [-8.01, -5.65, 19.15], [-5.98, -1.46, 19.25], [-6.08, -2.82, 21.34], [-8.05, -4.26, 21.19], [-7.89, -6.04, 22.81], [-6.33, -1.2, 23.24], [-4.01, -11.76, 7.62], [-2.01, -7.25, 6.94], [-2.0, -8.49, 9.06], [-4.01, -9.91, 9.17], [-4.01, -11.35, 11.18], [-2.0, -7.11, 11.14], [-2.0, -8.5, 13.16], [-4.01, -9.92, 13.16], [-4.01, -11.33, 15.16], [-2.0, -7.08, 15.16], [-10.02, -8.5, 17.17], [-4.01, -9.92, 17.17], [-3.98, -11.35, 19.16], [-2.03, -7.02, 19.14], [-2.07, -8.5, 21.05], [-3.96, -9.98, 21.19], [-3.75, -11.15, 23.41], [-1.9, -7.37, 23.21], [-4.01, -6.1, 7.62], [-2.01, -1.59, 6.94], [-2.0, -2.82, 9.06], [-4.01, -4.24, 9.17], [-4.01, -5.68, 11.18], [-2.0, -1.44, 11.14], [-2.0, -2.83, 13.16], [-4.01, -4.25, 13.16], [-4.01, -5.67, 15.16], [-2.0, -1.42, 15.16], [-2.0, -2.83, 17.17], [-4.01, -4.25, 17.17], [-4.06, -5.65, 19.15], [-2.0, -1.42, 19.18], [-2.13, -2.98, 21.09], [-4.12, -4.35, 21.24], [-3.9, -5.9, 23.13], [-2.49, -1.55, 22.94], [-4.01, -0.43, 7.62], [-6.01, -12.92, 6.94], [-6.01, -14.15, 9.06], [-8.02, -15.58, 9.17], [-4.01, -0.01, 11.18], [-6.01, -12.78, 11.14], [-6.01, -14.17, 13.16], [-8.01, -15.58, 13.16], [-8.01, -17.0, 15.16], [-6.01, -12.75, 15.16], [-6.01, -14.17, 17.17], [-8.01, -15.58, 17.17], [-8.02, -16.99, 19.22], [-6.01, -12.72, 19.11], [-5.99, -14.24, 21.01], [-8.0, -15.58, 21.28], [-8.25, -16.84, 23.45], [-5.68, -12.58, 22.74], [-8.02, -0.43, 7.62], [-10.02, -12.92, 6.94], [-10.02, -14.15, 9.06], [-4.01, -15.58, 9.17], [-8.01, -0.01, 11.18], [-10.02, -12.78, 11.14], [-10.02, -14.17, 13.16], [-4.01, -15.58, 13.16], [-4.01, -17.0, 15.16], [-10.02, -12.75, 15.16], [-10.02, -14.17, 17.17], [-4.01, -15.58, 17.17], [-7.97, -0.02, 19.16], [-10.02, -12.78, 19.2], [-9.92, -14.1, 21.28], [-3.95, -15.52, 21.12], [-0.49, -0.15, 22.83], [-9.63, -12.47, 23.15], [-7.63, -6.38, 35.89], [-3.06, -7.18, 35.61], [-5.41, -7.66, 36.26], [-8.92, -8.47, 35.28], [-5.54, -5.91, 34.1], [-8.72, -6.63, 33.3], [-3.32, -7.2, 33.17], [-6.49, -7.92, 32.63], [-2.45, -8.79, 31.32], [-6.49, -6.13, 30.7], [-9.05, -6.68, 30.67], [-4.29, -7.42, 30.05], [-8.24, -8.29, 28.76], [-3.49, -9.05, 28.06], [-6.8, -6.21, 28.14], [-2.09, -6.92, 27.54], [-5.96, -7.82, 26.06], [-9.3, -8.45, 25.64], [-3.78, -9.16, 25.38], [-7.87, -6.31, 25.24], [-8.43, -2.98, 35.89], [-3.86, -3.78, 35.61], [-6.21, -4.26, 36.26], [-1.71, -5.07, 35.28], [-6.34, -2.51, 34.1], [-1.51, -3.23, 33.3], [-4.12, -3.8, 33.17], [-7.29, -4.52, 32.63], [-3.25, -5.39, 31.32], [-7.29, -2.73, 30.7], [-1.84, -3.28, 30.67], [-5.09, -4.02, 30.05], [-9.02, -4.88, 28.78], [-4.27, -5.61, 28.12], [-7.61, -2.73, 28.14], [-2.84, -3.49, 27.5], [-6.75, -4.32, 26.31], [-2.01, -5.11, 25.68], [-4.6, -5.59, 25.55], [-8.68, -3.09, 24.97], [-5.22, -16.58, 35.89], [-4.66, -0.38, 35.61], [-7.01, -0.86, 36.26], [-2.51, -1.67, 35.28], [-11.15, -16.11, 34.1], [-6.32, -16.84, 33.3], [-4.92, -0.4, 33.17], [-8.09, -1.12, 32.63], [-4.05, -1.99, 31.32], [-4.09, -16.33, 30.7], [-6.65, -16.88, 30.67], [-5.9, -0.62, 30.05], [-1.81, -1.48, 28.79], [-5.06, -2.22, 28.12], [-4.39, -16.42, 28.13], [-3.64, -0.14, 27.53], [-7.51, -1.01, 26.11], [-2.78, -1.67, 25.59], [-5.27, -2.39, 25.44], [-5.41, -16.5, 24.99], [-6.02, -13.18, 35.89], [-9.47, -13.98, 35.61], [-3.81, -14.46, 36.26], [-7.32, -15.27, 35.28], [-3.94, -12.71, 34.1], [-7.12, -13.44, 33.3], [-9.73, -14.0, 33.17], [-4.88, -14.72, 32.63], [-8.86, -15.59, 31.32], [-4.89, -12.93, 30.7], [-7.45, -13.48, 30.67], [-10.71, -14.22, 30.05], [-6.61, -15.09, 28.78], [-9.87, -15.84, 28.11], [-5.23, -12.94, 28.16], [-8.48, -13.71, 27.54], [-4.39, -14.57, 26.32], [-7.63, -15.38, 25.71], [-10.18, -15.78, 25.52], [-6.35, -13.26, 24.97], [-6.82, -9.78, 35.89], [-10.27, -10.58, 35.61], [-4.61, -11.06, 36.26], [-8.12, -11.87, 35.28], [-4.74, -9.31, 34.1], [-7.92, -10.03, 33.3], [-2.51, -10.6, 33.17], [-5.69, -11.32, 32.63], [-9.66, -12.19, 31.32], [-5.69, -9.53, 30.7], [-8.25, -10.08, 30.67], [-3.49, -10.82, 30.05], [-7.44, -11.67, 28.79], [-10.68, -12.41, 28.17], [-6.04, -9.56, 28.1], [-9.29, -10.32, 27.49], [-5.25, -11.17, 26.23], [-8.57, -11.99, 25.63], [-3.08, -12.52, 25.63], [-7.22, -9.9, 24.89]], "relaxed_positions_A": [[-8.02, -11.76, 7.62], [-6.01, -7.25, 6.94], [-6.01, -8.49, 9.06], [-8.02, -9.91, 9.17], [-8.01, -11.35, 11.18], [-6.01, -7.11, 11.14], [-6.01, -8.5, 13.16], [-8.01, -9.92, 13.16], [-8.01, -11.33, 15.16], [-6.01, -7.08, 15.16], [-6.01, -8.5, 17.17], [-8.01, -9.92, 17.17], [-8.02, -11.35, 19.11], [-6.0, -7.07, 19.14], [-5.86, -8.54, 21.09], [-7.97, -9.74, 20.93], [-7.66, -11.14, 22.81], [-5.8, -7.34, 23.18], [-8.02, -6.1, 7.62], [-6.01, -1.59, 6.94], [-6.01, -2.82, 9.06], [-8.02, -4.24, 9.17], [-8.01, -5.68, 11.18], [-6.01, -1.44, 11.14], [-6.01, -2.83, 13.16], [-8.01, -4.25, 13.16], [-8.01, -5.67, 15.16], [-6.01, -1.42, 15.16], [-6.01, -2.83, 17.17], [-8.01, -4.25, 17.17], [-8.0, -5.66, 19.16], [-5.98, -1.46, 19.23], [-6.06, -2.82, 21.31], [-8.03, -4.28, 21.19], [-7.84, -6.01, 22.88], [-6.34, -1.24, 23.21], [-4.01, -11.76, 7.62], [-2.01, -7.25, 6.94], [-2.0, -8.49, 9.06], [-4.01, -9.91, 9.17], [-4.01, -11.35, 11.18], [-2.0, -7.11, 11.14], [-2.0, -8.5, 13.16], [-4.01, -9.92, 13.16], [-4.01, -11.33, 15.16], [-2.0, -7.08, 15.16], [-10.02, -8.5, 17.17], [-4.01, -9.92, 17.17], [-3.98, -11.36, 19.17], [-2.02, -7.04, 19.15], [-2.05, -8.49, 21.1], [-3.93, -10.01, 21.2], [-3.74, -11.17, 23.45], [-1.88, -7.3, 23.26], [-4.01, -6.1, 7.62], [-2.01, -1.59, 6.94], [-2.0, -2.82, 9.06], [-4.01, -4.24, 9.17], [-4.01, -5.68, 11.18], [-2.0, -1.44, 11.14], [-2.0, -2.83, 13.16], [-4.01, -4.25, 13.16], [-4.01, -5.67, 15.16], [-2.0, -1.42, 15.16], [-2.0, -2.83, 17.17], [-4.01, -4.25, 17.17], [-4.04, -5.66, 19.16], [-1.99, -1.43, 19.19], [-2.11, -2.98, 21.11], [-4.1, -4.34, 21.24], [-3.89, -5.84, 23.19], [-2.46, -1.53, 22.95], [-4.01, -0.43, 7.62], [-6.01, -12.92, 6.94], [-6.01, -14.15, 9.06], [-8.02, -15.58, 9.17], [-4.01, -0.01, 11.18], [-6.01, -12.78, 11.14], [-6.01, -14.17, 13.16], [-8.01, -15.58, 13.16], [-8.01, -17.0, 15.16], [-6.01, -12.75, 15.16], [-6.01, -14.17, 17.17], [-8.01, -15.58, 17.17], [-8.01, -17.0, 19.22], [-6.01, -12.73, 19.12], [-6.01, -14.23, 21.04], [-8.02, -15.59, 21.27], [-8.25, -16.9, 23.43], [-5.7, -12.59, 22.81], [-8.02, -0.43, 7.62], [-10.02, -12.92, 6.94], [-10.02, -14.15, 9.06], [-4.01, -15.58, 9.17], [-8.01, -0.01, 11.18], [-10.02, -12.78, 11.14], [-10.02, -14.17, 13.16], [-4.01, -15.58, 13.16], [-4.01, -17.0, 15.16], [-10.02, -12.75, 15.16], [-10.02, -14.17, 17.17], [-4.01, -15.58, 17.17], [-7.97, -0.01, 19.17], [-10.01, -12.77, 19.17], [-9.9, -14.07, 21.24], [-3.94, -15.5, 21.12], [-0.46, -0.12, 22.84], [-9.63, -12.5, 23.18], [-7.64, -6.37, 35.94], [-3.07, -7.17, 35.66], [-5.42, -7.65, 36.31], [-8.93, -8.46, 35.33], [-5.55, -5.9, 34.15], [-8.73, -6.63, 33.35], [-3.33, -7.19, 33.22], [-6.5, -7.91, 32.68], [-2.46, -8.79, 31.37], [-6.5, -6.13, 30.75], [-9.06, -6.67, 30.73], [-4.3, -7.41, 30.1], [-8.27, -8.28, 28.8], [-3.51, -9.04, 28.12], [-6.81, -6.2, 28.17], [-2.11, -6.92, 27.56], [-5.94, -7.85, 26.11], [-9.34, -8.5, 25.68], [-3.8, -9.19, 25.39], [-7.87, -6.34, 25.31], [-8.44, -2.97, 35.94], [-3.87, -3.77, 35.66], [-6.22, -4.25, 36.31], [-1.72, -5.06, 35.33], [-6.35, -2.5, 34.15], [-1.52, -3.23, 33.35], [-4.13, -3.79, 33.22], [-7.3, -4.51, 32.68], [-3.26, -5.39, 31.37], [-7.31, -2.73, 30.75], [-1.85, -3.27, 30.73], [-5.11, -4.01, 30.1], [-9.04, -4.87, 28.81], [-4.29, -5.6, 28.16], [-7.63, -2.72, 28.17], [-2.87, -3.47, 27.55], [-6.78, -4.29, 26.34], [-2.01, -5.08, 25.74], [-4.63, -5.6, 25.59], [-8.68, -3.08, 24.98], [-5.23, -16.58, 35.94], [-4.67, -0.37, 35.66], [-7.03, -0.85, 36.31], [-2.52, -1.66, 35.33], [-11.16, -16.1, 34.15], [-6.33, -16.83, 33.35], [-4.93, -0.39, 33.22], [-8.1, -1.11, 32.68], [-4.06, -1.99, 31.37], [-4.1, -16.33, 30.75], [-6.66, -16.87, 30.73], [-5.91, -0.61, 30.1], [-1.83, -1.48, 28.84], [-5.07, -2.21, 28.18], [-4.4, -16.41, 28.18], [-3.65, -0.14, 27.57], [-7.53, -1.01, 26.19], [-2.79, -1.67, 25.63], [-5.28, -2.34, 25.49], [-5.39, -16.5, 25.03], [-6.03, -13.17, 35.94], [-9.48, -13.97, 35.66], [-3.82, -14.45, 36.31], [-7.33, -15.27, 35.33], [-3.95, -12.7, 34.15], [-7.13, -13.43, 33.35], [-9.74, -13.99, 33.22], [-4.9, -14.71, 32.68], [-8.87, -15.59, 31.37], [-4.9, -12.93, 30.75], [-7.46, -13.47, 30.73], [-10.72, -14.21, 30.1], [-6.64, -15.08, 28.81], [-9.88, -15.83, 28.17], [-5.25, -12.93, 28.21], [-8.51, -13.7, 27.56], [-4.42, -14.54, 26.38], [-7.64, -15.39, 25.73], [-10.22, -15.8, 25.57], [-6.4, -13.24, 25.03], [-6.84, -9.77, 35.94], [-10.28, -10.57, 35.66], [-4.62, -11.05, 36.31], [-8.13, -11.87, 35.33], [-4.75, -9.3, 34.15], [-7.93, -10.03, 33.35], [-2.52, -10.59, 33.22], [-5.7, -11.31, 32.68], [-9.67, -12.19, 31.37], [-5.7, -9.53, 30.75], [-8.26, -10.07, 30.73], [-3.5, -10.81, 30.1], [-7.47, -11.67, 28.83], [-10.7, -12.42, 28.22], [-6.07, -9.56, 28.15], [-9.33, -10.31, 27.56], [-5.3, -11.16, 26.28], [-8.6, -11.94, 25.67], [-3.13, -12.46, 25.69], [-7.25, -9.87, 24.91]], "largest_force_eV_per_A": 0.056}, "notes_on_the_results": {"warnings": ["TaAs has few states at its Fermi level, which its faces, strain or doping can therefore move, and it's calculated without spin–orbit coupling."]}, "run_times": ["structure search with the learned potential PET-MAD and D3 (208 atoms): 412 s on 16 vCPUs (AMD EPYC).", "r²SCAN+rVV10 potentials and edges of a bulk crystal in our DFT code (2 atoms): 4 s on 16 vCPUs (AMD EPYC).", "HSE06 band edges of a bulk crystal in our DFT code (2 atoms): 6 s on 16 vCPUs (AMD EPYC).", "r²SCAN+rVV10 relaxation of a slab in our DFT code, 3 runs (100 to 208 atoms): 47 to 638 s each on 16 vCPUs (AMD EPYC).", "r²SCAN+rVV10 single point of a slab in our DFT code (208 atoms): 634 s on 60 vCPUs (Intel Xeon).", "r²SCAN+rVV10 single point of a slab in our DFT code, 2 runs (100 to 108 atoms): 211 to 584 s each on 16 vCPUs (AMD EPYC, Intel Xeon)."]}